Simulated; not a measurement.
{"formula": "CsLiZnPo2", "space_group": "I-4m2", "property": "band gap", "method": {"name": "HSE06, without phonons or spin–orbit coupling, but for the values that name the coupling", "program": "dft", "known_error": "We have no test against measurement on compounds of Po or At, and in our tests on 56 of Tl, Pb or Bi, HSE06 without spin–orbit coupling missed the measured gap by 0.5 eV on average, and was usually too wide."}, "notes": ["The change that spin–orbit coupling makes to the gap is from HSE06 made self-consistent with it.", "The gap with the coupling is the one to compare with measurement.", "In our tests on 16 gaps under 4 eV, HSE06 with the coupling was 0.2 eV narrower than measured on average, and it can be 1 eV narrower in an ionic crystal.", "The remaining notes are on the crystal's structure and ground state.", "Nearly all the compounds of Po from which the hull is built are copies of like elements' compounds, so a missing competing phase is likelier than usual.", "The ground state's two gaps alone don't show whether spin–orbit coupling has inverted the bands."], "structure": {"cell": {"a": 4.572, "c": 15.733}, "sites": [["Cs", "2a", 0, 0, 0], ["Li", "2c", 0, 0.5, 0.25], ["Zn", "2d", 0, 0.5, 0.75], ["Po", "4e", 0, 0, 0.3544]], "relaxed_in": "r²SCAN+rVV10", "starting_structure": "a guess, made by putting other elements into another crystal's structure, with its cell estimated from like compounds, by learned potentials and a fit to DFT's volumes"}, "values": {"band_gap_eV": 1.54, "gap_type": "direct", "valence_top_at": "Γ", "conduction_bottom_at": "Γ", "least_direct_gap_eV": 1.54, "band_gap_with_spin_orbit_eV": 0.74, "least_direct_gap_with_spin_orbit_eV": 0.74}, "ground_state": {"method": "r²SCAN+rVV10", "program": "dft", "energy_above_hull_meV_per_atom": 0, "band_gap_eV": 1.24, "band_gap_with_spin_orbit_eV": 0.53, "magnetic_order": "none"}, "run_times": {"this_property": ["HSE06 single point with band energies (5 atoms, 147 k-points, bands at 2 k-points): 58 s on 16 vCPUs (Intel Xeon).", "HSE06+SOC single point (5 atoms, 147 k-points): 5.6 min on 16 vCPUs (Intel Xeon).", "Together these used 1.8 vCPU-hours."]}}